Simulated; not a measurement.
{"series": "Thermal ALD on Al₃Ti(110) with Al(CH3)3", "what_changes": "the metal's precursor", "about": "These values are gathered from the members' own records, and the series may have further members that aren't given here. A pair of members is compared in the methods that have both. The methods disagree on it if two put it in opposite orders, each by more than any stated margin, and it's otherwise too close to tell if one is within that margin. Signs are counted likewise. A percentage is null where the mean size is within the margin. Agreement between methods doesn't show that they're right.", "quantities": [{"quantity": "the lowest temperature at which the precursor by itself goes on depositing its metal, or a carbide, nitride, oxide or phosphide of it, in K", "methods_and_checks": ["Our own mean-field simulations of thermal ALD on one face of the film, every 25 °C from 50 to 650 °C, with rate constants from plane-wave DFT: rev-vdW-DF2's structures and vibrations, and each functional's single points. Doses are 10 Pa of the precursor for 2 s and 100 Pa of each co-reactant for 10 s. optB88-vdW is close kin to rev-vdW-DF2, and RPBE has no dispersion, which can give a molecule a false barrier to landing. The model has only the film's own surface and buries free carbon only where a quantity says so, so it can miss the decomposition that ends a real window. It assumes that by-products never return, so that an uphill cycle can run, that a dose of Si or B limits itself, and that just one layer of a compound film can react in a cycle, and mixes freely. It also assumes that H and a co-reactant's own species don't crowd the precursor's, though in DFT's layers they do. Many windows rest on that, so a note gives rev-vdW-DF2's value with shared crowding where it differs. Each cycle has its own list of steps, whose choice can change a carbon-bearing precursor's growth hundreds of times, and decide whether there is any. A full layer can jam, since a step's products need their whole size in it, which can give a false lack of growth. Growth can be very sensitive to those sizes: making one residue 7% smaller cut one cycle's a hundredfold, and giving fragments that differ only in H their own sizes, in place of one, moved some onsets by over 200 K, in several functionals alike. Growth counts as the film's where it's near its composition, the precursor doesn't go on depositing with its residues, and no one foreign solid stays favoured, with over one atom a nm² of its foreign elements on the face, through all the doses (in unlimited growth, the precursor's) of the last cycle, or of most of the last ones where they swing. One usually is after some dose, so a real film may be impure. Growth doesn't count as self-limited where a longer dose of the precursor, or of a co-reactant with Al or Zn, was found to raise the deposit steeply, to several layers. All four functionals put every checked deposition from a halide, a carbonyl or RuO4 too far uphill, by about half of its enthalpy's mean size, so a lack of growth, or etching, may be false even where they agree. This model missed our pass mark against published processes (70% of each outcome right, and temperatures within 50 K, better than guessing their median and 75% in order). So did an earlier version, whose cases guided its changes. It ran at its own doses, on flat faces, and is fitted to no case, but wasn't built blind to any. Growth counted, self-limited or not, at any temperature that the paper tried, unless one foreign solid stayed favoured. The figures are rev-vdW-DF2's. Its new cases are too few for a pass. Of 6 processes that grew the metal, it grew it in 3, but all of those are just old cases with one more dose. In 6 that grew an oxide or a nitride, it grew no metal, but nothing else either. For 7 precursors, its temperatures of decomposition were a mean 219 K from the published ones (42% of the absolute temperature; +162 K with its sign), or 120 K (23%; +40 K) if their carbon can become graphite, against 85 K for guessing their median. Many of the published ones are only upper bounds, and one is disputed. On the old cases, which are no test of the changes, it grew the metal in 19 of the 24 that did (RPBE in 4, and rev-vdW-DF2 in 2 if every adsorbate crowds every other), and wrongly in 3 of the 11 that didn't. It was off by 78 K (16%; +58 K) in 18 lowest reported temperatures of growth, against 47 K for guessing, and by 267 K (50%; +255 K) in 8 of decomposition, or 126 K (24%; +37 K) with graphite, against 86 K. Temperatures outside 50 to 650 °C count as those ends, and without graphite 9 of the 15 precursors didn't decompose below 650 °C. Most of the processes that grew the metal burn the ligands of Ru, Rh or Ir, and none confirms the model's growth from a chloride, or of a silicide or an aluminide. The model also missed our pass mark on published processes for Co, Cu, Ni, Pt, W and four nitrides, with no silicide or aluminide among them. They were listed beforehand, but the model was then changed after runs on closely related cycles, and a few weren't calculated. In rev-vdW-DF2 it grew the metal in 13 of 15 that did (7 if every adsorbate crowds every other, and 4 in RPBE), though two of those were only a Cu precursor's own decomposition. The count stayed at 13 until more of nitrogen's steps were added, which made it 14, but that came after these results had been seen, so the gain is no test. It grew the metal in just 2 of 12 more that had been set aside as poorer tests. It grew a conducting nitride in 2 of 10 that did, and only from 450 °C. Of 28 that gave an oxide, another nitride or nothing, it wrongly grew the conductor in 11 (4 with that crowding), and nothing in 14. With O₂ or O₃ as the only co-reactant, all 12 processes of Co, Cu, Ni and W really gave oxides, but it gave the metal in 7. It was off by a mean 122 K (23% of the absolute temperature; +89 K with its sign) in 11 lowest reported temperatures of growth, most of all on the nitrides, against 79 K for guessing their median. In 11 temperatures of decomposition, many only bounds and none on Cu or Ni, it was off by 264 K (51%; +264 K), or 135 K (26%; +84 K) with graphite, against 66 K. Those figures count as 650 °C the 2 that didn't grow below that, and the 7 that didn't decompose (1 with graphite)."], "members": [{"member": "Ti(C6H6)2", "note": "No temperature can be given in rev-vdW-DF2, r²SCAN+rVV10, optB88-vdW and RPBE. The precursor's carbon has no sink in the model's main runs, so any that stays shuts the face, and limits the growth by assumption. A lack of deposition by the precursor alone, or a window's upper end, is therefore no sign that it's stable. Only bare C atoms and chains become graphite, so any other fragments can jam the face, and delay that by over 100 K. Near or below the simulated amounts of C*, DFT's layers rebuild the face or react, so their saturation is unsure, and a real face may go on reacting."}, {"member": "Ti(CH3)2Cp2", "note": "No temperature can be given in rev-vdW-DF2, r²SCAN+rVV10, optB88-vdW and RPBE. The precursor's carbon has no sink in the model's main runs, so any that stays shuts the face, and limits the growth by assumption. A lack of deposition by the precursor alone, or a window's upper end, is therefore no sign that it's stable. In the other limit, if its carbon can also become graphite with no barrier, which may be too easy, the precursor alone first goes on depositing at 400 °C in rev-vdW-DF2. Only bare C atoms and chains become graphite, so any other fragments can jam the face, and delay that by over 100 K. Near or below the simulated amounts of C*, DFT's layers rebuild the face or react, so their saturation is unsure, and a real face may go on reacting."}, {"member": "Ti(CH3)Cl3", "note": "With shared crowding, 448 K. Any metal from the precursor by itself grows at this compound face's rates, though it would soon cover the face, so such growth may be false. The precursor's carbon has no sink in the model's main runs, so any that stays shuts the face, and limits the growth by assumption. A lack of deposition by the precursor alone, or a window's upper end, is therefore no sign that it's stable. In the other limit, if its carbon can also become graphite with no barrier, which may be too easy, the precursor alone first goes on depositing at 125 °C in rev-vdW-DF2. Only bare C atoms and chains become graphite, so any other fragments can jam the face, and delay that by over 100 K. TiCl3 leaves as fast as its vapour pressure in the model allows at 200 to 225 °C in r²SCAN+rVV10; 225 °C in optB88-vdW. That rate is an upper bound, and the pressure can be several powers of ten off, so any etching, onset or end of growth there is unsure. Near or below the simulated amounts of C*, DFT's layers rebuild the face or react, so their saturation is unsure, and a real face may go on reacting.", "rev-vdW-DF2": 473.0, "r²SCAN+rVV10": 498.0, "RPBE": 423.0}, {"member": "Ti(CH3CH(CH3)O)4", "note": "No temperature can be given in rev-vdW-DF2, r²SCAN+rVV10, optB88-vdW and RPBE. The precursor's carbon has no sink in the model's main runs, so any that stays shuts the face, and limits the growth by assumption. A lack of deposition by the precursor alone, or a window's upper end, is therefore no sign that it's stable. In the other limit, if its carbon can also become graphite with no barrier, which may be too easy, the precursor alone still stops up to 650 °C in rev-vdW-DF2. Other residues, or fragments that don't reach bare C, can still shut the face, so that is no sign of stability either. Near or below the simulated amounts of C* and O*, DFT's layers rebuild the face or react, so their saturation is unsure, and a real face may go on reacting."}, {"member": "Ti(N(CH3)2)2Cl2", "note": "No temperature can be given in RPBE. Any metal from the precursor by itself grows at this compound face's rates, though it would soon cover the face, so such growth may be false. The precursor's carbon has no sink in the model's main runs, so any that stays shuts the face, and limits the growth by assumption. A lack of deposition by the precursor alone, or a window's upper end, is therefore no sign that it's stable. In the other limit, if its carbon can also become graphite with no barrier, which may be too easy, the precursor alone first goes on depositing at 300 °C in rev-vdW-DF2. Only bare C atoms and chains become graphite, so any other fragments can jam the face, and delay that by over 100 K. Near or below the simulated amounts of C*, DFT's layers rebuild the face or react, so their saturation is unsure, and a real face may go on reacting.", "rev-vdW-DF2": 598.0}, {"member": "Ti(N(CH3)2)3Cp", "note": "No temperature can be given in rev-vdW-DF2, r²SCAN+rVV10, optB88-vdW and RPBE. The precursor's carbon has no sink in the model's main runs, so any that stays shuts the face, and limits the growth by assumption. A lack of deposition by the precursor alone, or a window's upper end, is therefore no sign that it's stable. In the other limit, if its carbon can also become graphite with no barrier, which may be too easy, the precursor alone still stops up to 650 °C in rev-vdW-DF2. Other residues, or fragments that don't reach bare C, can still shut the face, so that is no sign of stability either. Near or below the simulated amounts of C*, DFT's layers rebuild the face or react, so their saturation is unsure, and a real face may go on reacting."}, {"member": "Ti(N(CH3)2)4", "note": "No temperature can be given in rev-vdW-DF2, r²SCAN+rVV10, optB88-vdW and RPBE. The precursor's carbon has no sink in the model's main runs, so any that stays shuts the face, and limits the growth by assumption. A lack of deposition by the precursor alone, or a window's upper end, is therefore no sign that it's stable. Only bare C atoms and chains become graphite, so any other fragments can jam the face, and delay that by over 100 K. Near or below the simulated amounts of C*, DFT's layers rebuild the face or react, so their saturation is unsure, and a real face may go on reacting."}, {"member": "TiBr4", "note": "TiBr3 leaves as fast as its vapour pressure in the model allows at 200 °C in r²SCAN+rVV10; 200 to 225 °C in optB88-vdW. That rate is an upper bound, and the pressure can be several powers of ten off, so any etching, onset or end of growth there is unsure."}, {"member": "TiCl4", "note": "TiCl3 leaves as fast as its vapour pressure in the model allows at 175 to 200 °C in rev-vdW-DF2; 200 °C in r²SCAN+rVV10; 225 °C in optB88-vdW. That rate is an upper bound, and the pressure can be several powers of ten off, so any etching, onset or end of growth there is unsure."}, {"member": "TiCpCl3", "note": "No temperature can be given in rev-vdW-DF2, r²SCAN+rVV10, optB88-vdW and RPBE. The precursor's carbon has no sink in the model's main runs, so any that stays shuts the face, and limits the growth by assumption. A lack of deposition by the precursor alone, or a window's upper end, is therefore no sign that it's stable. In the other limit, if its carbon can also become graphite with no barrier, which may be too easy, the precursor alone first goes on depositing at 350 °C in rev-vdW-DF2. Only bare C atoms and chains become graphite, so any other fragments can jam the face, and delay that by over 100 K. Near or below the simulated amounts of C*, DFT's layers rebuild the face or react, so their saturation is unsure, and a real face may go on reacting."}, {"member": "TiF4", "note": "That rate is an upper bound, and the pressure can be several powers of ten off, so any etching, onset or end of growth there is unsure."}, {"member": "TiI4", "note": "TiI3 (which is assumed to be as volatile as TiBr3) leaves as fast as its vapour pressure in the model allows at 200 °C in r²SCAN+rVV10; 200 to 225 °C in optB88-vdW. That rate is an upper bound, and the pressure can be several powers of ten off, so any etching, onset or end of growth there is unsure."}]}, {"quantity": "the lowest temperature at which one dose of the precursor by itself leaves a C atom a nm² in broken ligands, in K", "methods_and_checks": ["Our own mean-field simulations of thermal ALD on one face of the film, every 25 °C from 50 to 650 °C, with rate constants from plane-wave DFT: rev-vdW-DF2's structures and vibrations, and each functional's single points. Doses are 10 Pa of the precursor for 2 s and 100 Pa of each co-reactant for 10 s. optB88-vdW is close kin to rev-vdW-DF2, and RPBE has no dispersion, which can give a molecule a false barrier to landing. The model has only the film's own surface and buries free carbon only where a quantity says so, so it can miss the decomposition that ends a real window. It assumes that by-products never return, so that an uphill cycle can run, that a dose of Si or B limits itself, and that just one layer of a compound film can react in a cycle, and mixes freely. It also assumes that H and a co-reactant's own species don't crowd the precursor's, though in DFT's layers they do. Many windows rest on that, so a note gives rev-vdW-DF2's value with shared crowding where it differs. Each cycle has its own list of steps, whose choice can change a carbon-bearing precursor's growth hundreds of times, and decide whether there is any. A full layer can jam, since a step's products need their whole size in it, which can give a false lack of growth. Growth can be very sensitive to those sizes: making one residue 7% smaller cut one cycle's a hundredfold, and giving fragments that differ only in H their own sizes, in place of one, moved some onsets by over 200 K, in several functionals alike. Growth counts as the film's where it's near its composition, the precursor doesn't go on depositing with its residues, and no one foreign solid stays favoured, with over one atom a nm² of its foreign elements on the face, through all the doses (in unlimited growth, the precursor's) of the last cycle, or of most of the last ones where they swing. One usually is after some dose, so a real film may be impure. Growth doesn't count as self-limited where a longer dose of the precursor, or of a co-reactant with Al or Zn, was found to raise the deposit steeply, to several layers. All four functionals put every checked deposition from a halide, a carbonyl or RuO4 too far uphill, by about half of its enthalpy's mean size, so a lack of growth, or etching, may be false even where they agree. This model missed our pass mark against published processes (70% of each outcome right, and temperatures within 50 K, better than guessing their median and 75% in order). So did an earlier version, whose cases guided its changes. It ran at its own doses, on flat faces, and is fitted to no case, but wasn't built blind to any. Growth counted, self-limited or not, at any temperature that the paper tried, unless one foreign solid stayed favoured. The figures are rev-vdW-DF2's. Its new cases are too few for a pass. Of 6 processes that grew the metal, it grew it in 3, but all of those are just old cases with one more dose. In 6 that grew an oxide or a nitride, it grew no metal, but nothing else either. For 7 precursors, its temperatures of decomposition were a mean 219 K from the published ones (42% of the absolute temperature; +162 K with its sign), or 120 K (23%; +40 K) if their carbon can become graphite, against 85 K for guessing their median. Many of the published ones are only upper bounds, and one is disputed. On the old cases, which are no test of the changes, it grew the metal in 19 of the 24 that did (RPBE in 4, and rev-vdW-DF2 in 2 if every adsorbate crowds every other), and wrongly in 3 of the 11 that didn't. It was off by 78 K (16%; +58 K) in 18 lowest reported temperatures of growth, against 47 K for guessing, and by 267 K (50%; +255 K) in 8 of decomposition, or 126 K (24%; +37 K) with graphite, against 86 K. Temperatures outside 50 to 650 °C count as those ends, and without graphite 9 of the 15 precursors didn't decompose below 650 °C. Most of the processes that grew the metal burn the ligands of Ru, Rh or Ir, and none confirms the model's growth from a chloride, or of a silicide or an aluminide. The model also missed our pass mark on published processes for Co, Cu, Ni, Pt, W and four nitrides, with no silicide or aluminide among them. They were listed beforehand, but the model was then changed after runs on closely related cycles, and a few weren't calculated. In rev-vdW-DF2 it grew the metal in 13 of 15 that did (7 if every adsorbate crowds every other, and 4 in RPBE), though two of those were only a Cu precursor's own decomposition. The count stayed at 13 until more of nitrogen's steps were added, which made it 14, but that came after these results had been seen, so the gain is no test. It grew the metal in just 2 of 12 more that had been set aside as poorer tests. It grew a conducting nitride in 2 of 10 that did, and only from 450 °C. Of 28 that gave an oxide, another nitride or nothing, it wrongly grew the conductor in 11 (4 with that crowding), and nothing in 14. With O₂ or O₃ as the only co-reactant, all 12 processes of Co, Cu, Ni and W really gave oxides, but it gave the metal in 7. It was off by a mean 122 K (23% of the absolute temperature; +89 K with its sign) in 11 lowest reported temperatures of growth, most of all on the nitrides, against 79 K for guessing their median. In 11 temperatures of decomposition, many only bounds and none on Cu or Ni, it was off by 264 K (51%; +264 K), or 135 K (26%; +84 K) with graphite, against 66 K. Those figures count as 650 °C the 2 that didn't grow below that, and the 7 that didn't decompose (1 with graphite)."], "members": [{"member": "Ti(C6H6)2", "note": "Perhaps lower in rev-vdW-DF2, r²SCAN+rVV10 and optB88-vdW. The precursor's carbon has no sink in the model's main runs, so any that stays shuts the face, and limits the growth by assumption. A lack of deposition by the precursor alone, or a window's upper end, is therefore no sign that it's stable. Only bare C atoms and chains become graphite, so any other fragments can jam the face, and delay that by over 100 K. Near or below the simulated amounts of C*, DFT's layers rebuild the face or react, so their saturation is unsure, and a real face may go on reacting.", "rev-vdW-DF2": 323.0, "r²SCAN+rVV10": 323.0, "optB88-vdW": 323.0}, {"member": "Ti(CH3)2Cp2", "note": "Perhaps lower in rev-vdW-DF2 and r²SCAN+rVV10. The precursor's carbon has no sink in the model's main runs, so any that stays shuts the face, and limits the growth by assumption. A lack of deposition by the precursor alone, or a window's upper end, is therefore no sign that it's stable. In the other limit, if its carbon can also become graphite with no barrier, which may be too easy, the precursor alone first goes on depositing at 400 °C in rev-vdW-DF2. Only bare C atoms and chains become graphite, so any other fragments can jam the face, and delay that by over 100 K. Near or below the simulated amounts of C*, DFT's layers rebuild the face or react, so their saturation is unsure, and a real face may go on reacting.", "rev-vdW-DF2": 323.0, "r²SCAN+rVV10": 323.0, "optB88-vdW": 348.0}, {"member": "Ti(CH3)Cl3", "note": "Any metal from the precursor by itself grows at this compound face's rates, though it would soon cover the face, so such growth may be false. The precursor's carbon has no sink in the model's main runs, so any that stays shuts the face, and limits the growth by assumption. A lack of deposition by the precursor alone, or a window's upper end, is therefore no sign that it's stable. In the other limit, if its carbon can also become graphite with no barrier, which may be too easy, the precursor alone first goes on depositing at 125 °C in rev-vdW-DF2. Only bare C atoms and chains become graphite, so any other fragments can jam the face, and delay that by over 100 K. TiCl3 leaves as fast as its vapour pressure in the model allows at 200 to 225 °C in r²SCAN+rVV10; 225 °C in optB88-vdW. That rate is an upper bound, and the pressure can be several powers of ten off, so any etching, onset or end of growth there is unsure. Near or below the simulated amounts of C*, DFT's layers rebuild the face or react, so their saturation is unsure, and a real face may go on reacting.", "rev-vdW-DF2": 398.0, "r²SCAN+rVV10": 398.0, "optB88-vdW": 423.0}, {"member": "Ti(CH3CH(CH3)O)4", "note": "Perhaps lower in rev-vdW-DF2 and optB88-vdW. The precursor's carbon has no sink in the model's main runs, so any that stays shuts the face, and limits the growth by assumption. A lack of deposition by the precursor alone, or a window's upper end, is therefore no sign that it's stable. In the other limit, if its carbon can also become graphite with no barrier, which may be too easy, the precursor alone still stops up to 650 °C in rev-vdW-DF2. Other residues, or fragments that don't reach bare C, can still shut the face, so that is no sign of stability either. Near or below the simulated amounts of C* and O*, DFT's layers rebuild the face or react, so their saturation is unsure, and a real face may go on reacting.", "rev-vdW-DF2": 323.0, "r²SCAN+rVV10": 348.0, "optB88-vdW": 323.0}, {"member": "Ti(N(CH3)2)2Cl2", "note": "Perhaps lower in rev-vdW-DF2, r²SCAN+rVV10 and optB88-vdW. With shared crowding, 398 K. Any metal from the precursor by itself grows at this compound face's rates, though it would soon cover the face, so such growth may be false. The precursor's carbon has no sink in the model's main runs, so any that stays shuts the face, and limits the growth by assumption. A lack of deposition by the precursor alone, or a window's upper end, is therefore no sign that it's stable. In the other limit, if its carbon can also become graphite with no barrier, which may be too easy, the precursor alone first goes on depositing at 300 °C in rev-vdW-DF2. Only bare C atoms and chains become graphite, so any other fragments can jam the face, and delay that by over 100 K. Near or below the simulated amounts of C*, DFT's layers rebuild the face or react, so their saturation is unsure, and a real face may go on reacting.", "rev-vdW-DF2": 323.0, "r²SCAN+rVV10": 323.0, "optB88-vdW": 323.0}, {"member": "Ti(N(CH3)2)3Cp", "note": "The precursor's carbon has no sink in the model's main runs, so any that stays shuts the face, and limits the growth by assumption. A lack of deposition by the precursor alone, or a window's upper end, is therefore no sign that it's stable. In the other limit, if its carbon can also become graphite with no barrier, which may be too easy, the precursor alone still stops up to 650 °C in rev-vdW-DF2. Other residues, or fragments that don't reach bare C, can still shut the face, so that is no sign of stability either. Near or below the simulated amounts of C*, DFT's layers rebuild the face or react, so their saturation is unsure, and a real face may go on reacting.", "rev-vdW-DF2": 398.0, "r²SCAN+rVV10": 423.0, "optB88-vdW": 423.0}, {"member": "Ti(N(CH3)2)4", "note": "The precursor's carbon has no sink in the model's main runs, so any that stays shuts the face, and limits the growth by assumption. A lack of deposition by the precursor alone, or a window's upper end, is therefore no sign that it's stable. Only bare C atoms and chains become graphite, so any other fragments can jam the face, and delay that by over 100 K. Near or below the simulated amounts of C*, DFT's layers rebuild the face or react, so their saturation is unsure, and a real face may go on reacting.", "rev-vdW-DF2": 373.0, "r²SCAN+rVV10": 398.0, "optB88-vdW": 373.0}, {"member": "TiCpCl3", "note": "The precursor's carbon has no sink in the model's main runs, so any that stays shuts the face, and limits the growth by assumption. A lack of deposition by the precursor alone, or a window's upper end, is therefore no sign that it's stable. In the other limit, if its carbon can also become graphite with no barrier, which may be too easy, the precursor alone first goes on depositing at 350 °C in rev-vdW-DF2. Only bare C atoms and chains become graphite, so any other fragments can jam the face, and delay that by over 100 K. Near or below the simulated amounts of C*, DFT's layers rebuild the face or react, so their saturation is unsure, and a real face may go on reacting.", "rev-vdW-DF2": 498.0, "r²SCAN+rVV10": 573.0, "optB88-vdW": 548.0}], "agreement": {"margin": 25.0, "all methods": {"on_each_member's_sign": {"agree": 8, "disagree": 0}, "on_each_pair's_order": {"agree": 18, "disagree": 0, "too_close_to_tell": 10}}, "r²SCAN+rVV10 against rev-vdW-DF2": {"on_each_member's_sign": {"agree": 8, "disagree": 0}, "on_each_pair's_order": {"agree": 19, "disagree": 0, "too_close_to_tell": 9}, "mean_difference": 18.8, "mean_absolute_difference_as_percent_of_the_mean_size": 5.1, "mean_absolute_difference_in_changes_between_members_as_percent_of_their_mean_size": 40.0}, "optB88-vdW against rev-vdW-DF2": {"on_each_member's_sign": {"agree": 8, "disagree": 0}, "on_each_pair's_order": {"agree": 18, "disagree": 0, "too_close_to_tell": 10}, "mean_difference": 15.6, "mean_absolute_difference_as_percent_of_the_mean_size": 4.2, "mean_absolute_difference_in_changes_between_members_as_percent_of_their_mean_size": 30.7}}}, {"quantity": "the lowest temperature at which the precursor by itself goes on depositing if its carbon can also become graphite with no barrier, in K", "methods_and_checks": ["Our own mean-field simulations of thermal ALD on one face of the film, every 25 °C from 50 to 650 °C, with rate constants from plane-wave DFT: rev-vdW-DF2's structures and vibrations, and each functional's single points. Doses are 10 Pa of the precursor for 2 s and 100 Pa of each co-reactant for 10 s. optB88-vdW is close kin to rev-vdW-DF2, and RPBE has no dispersion, which can give a molecule a false barrier to landing. The model has only the film's own surface and buries free carbon only where a quantity says so, so it can miss the decomposition that ends a real window. It assumes that by-products never return, so that an uphill cycle can run, that a dose of Si or B limits itself, and that just one layer of a compound film can react in a cycle, and mixes freely. It also assumes that H and a co-reactant's own species don't crowd the precursor's, though in DFT's layers they do. Many windows rest on that, so a note gives rev-vdW-DF2's value with shared crowding where it differs. Each cycle has its own list of steps, whose choice can change a carbon-bearing precursor's growth hundreds of times, and decide whether there is any. A full layer can jam, since a step's products need their whole size in it, which can give a false lack of growth. Growth can be very sensitive to those sizes: making one residue 7% smaller cut one cycle's a hundredfold, and giving fragments that differ only in H their own sizes, in place of one, moved some onsets by over 200 K, in several functionals alike. Growth counts as the film's where it's near its composition, the precursor doesn't go on depositing with its residues, and no one foreign solid stays favoured, with over one atom a nm² of its foreign elements on the face, through all the doses (in unlimited growth, the precursor's) of the last cycle, or of most of the last ones where they swing. One usually is after some dose, so a real film may be impure. Growth doesn't count as self-limited where a longer dose of the precursor, or of a co-reactant with Al or Zn, was found to raise the deposit steeply, to several layers. All four functionals put every checked deposition from a halide, a carbonyl or RuO4 too far uphill, by about half of its enthalpy's mean size, so a lack of growth, or etching, may be false even where they agree. This model missed our pass mark against published processes (70% of each outcome right, and temperatures within 50 K, better than guessing their median and 75% in order). So did an earlier version, whose cases guided its changes. It ran at its own doses, on flat faces, and is fitted to no case, but wasn't built blind to any. Growth counted, self-limited or not, at any temperature that the paper tried, unless one foreign solid stayed favoured. The figures are rev-vdW-DF2's. Its new cases are too few for a pass. Of 6 processes that grew the metal, it grew it in 3, but all of those are just old cases with one more dose. In 6 that grew an oxide or a nitride, it grew no metal, but nothing else either. For 7 precursors, its temperatures of decomposition were a mean 219 K from the published ones (42% of the absolute temperature; +162 K with its sign), or 120 K (23%; +40 K) if their carbon can become graphite, against 85 K for guessing their median. Many of the published ones are only upper bounds, and one is disputed. On the old cases, which are no test of the changes, it grew the metal in 19 of the 24 that did (RPBE in 4, and rev-vdW-DF2 in 2 if every adsorbate crowds every other), and wrongly in 3 of the 11 that didn't. It was off by 78 K (16%; +58 K) in 18 lowest reported temperatures of growth, against 47 K for guessing, and by 267 K (50%; +255 K) in 8 of decomposition, or 126 K (24%; +37 K) with graphite, against 86 K. Temperatures outside 50 to 650 °C count as those ends, and without graphite 9 of the 15 precursors didn't decompose below 650 °C. Most of the processes that grew the metal burn the ligands of Ru, Rh or Ir, and none confirms the model's growth from a chloride, or of a silicide or an aluminide. The model also missed our pass mark on published processes for Co, Cu, Ni, Pt, W and four nitrides, with no silicide or aluminide among them. They were listed beforehand, but the model was then changed after runs on closely related cycles, and a few weren't calculated. In rev-vdW-DF2 it grew the metal in 13 of 15 that did (7 if every adsorbate crowds every other, and 4 in RPBE), though two of those were only a Cu precursor's own decomposition. The count stayed at 13 until more of nitrogen's steps were added, which made it 14, but that came after these results had been seen, so the gain is no test. It grew the metal in just 2 of 12 more that had been set aside as poorer tests. It grew a conducting nitride in 2 of 10 that did, and only from 450 °C. Of 28 that gave an oxide, another nitride or nothing, it wrongly grew the conductor in 11 (4 with that crowding), and nothing in 14. With O₂ or O₃ as the only co-reactant, all 12 processes of Co, Cu, Ni and W really gave oxides, but it gave the metal in 7. It was off by a mean 122 K (23% of the absolute temperature; +89 K with its sign) in 11 lowest reported temperatures of growth, most of all on the nitrides, against 79 K for guessing their median. In 11 temperatures of decomposition, many only bounds and none on Cu or Ni, it was off by 264 K (51%; +264 K), or 135 K (26%; +84 K) with graphite, against 66 K. Those figures count as 650 °C the 2 that didn't grow below that, and the 7 that didn't decompose (1 with graphite)."], "members": [{"member": "Ti(C6H6)2", "note": "No temperature can be given in RPBE. The precursor's carbon has no sink in the model's main runs, so any that stays shuts the face, and limits the growth by assumption. A lack of deposition by the precursor alone, or a window's upper end, is therefore no sign that it's stable. Only bare C atoms and chains become graphite, so any other fragments can jam the face, and delay that by over 100 K. Near or below the simulated amounts of C*, DFT's layers rebuild the face or react, so their saturation is unsure, and a real face may go on reacting."}, {"member": "Ti(CH3)2Cp2", "note": "No temperature can be given in RPBE. The precursor's carbon has no sink in the model's main runs, so any that stays shuts the face, and limits the growth by assumption. A lack of deposition by the precursor alone, or a window's upper end, is therefore no sign that it's stable. In the other limit, if its carbon can also become graphite with no barrier, which may be too easy, the precursor alone first goes on depositing at 400 °C in rev-vdW-DF2. Only bare C atoms and chains become graphite, so any other fragments can jam the face, and delay that by over 100 K. Near or below the simulated amounts of C*, DFT's layers rebuild the face or react, so their saturation is unsure, and a real face may go on reacting.", "rev-vdW-DF2": 673.0}, {"member": "Ti(CH3)Cl3", "note": "Any metal from the precursor by itself grows at this compound face's rates, though it would soon cover the face, so such growth may be false. The precursor's carbon has no sink in the model's main runs, so any that stays shuts the face, and limits the growth by assumption. A lack of deposition by the precursor alone, or a window's upper end, is therefore no sign that it's stable. In the other limit, if its carbon can also become graphite with no barrier, which may be too easy, the precursor alone first goes on depositing at 125 °C in rev-vdW-DF2. Only bare C atoms and chains become graphite, so any other fragments can jam the face, and delay that by over 100 K. TiCl3 leaves as fast as its vapour pressure in the model allows at 200 to 225 °C in r²SCAN+rVV10; 225 °C in optB88-vdW. That rate is an upper bound, and the pressure can be several powers of ten off, so any etching, onset or end of growth there is unsure. Near or below the simulated amounts of C*, DFT's layers rebuild the face or react, so their saturation is unsure, and a real face may go on reacting.", "rev-vdW-DF2": 398.0, "optB88-vdW": 398.0, "RPBE": 423.0}, {"member": "Ti(CH3CH(CH3)O)4", "note": "No temperature can be given in rev-vdW-DF2, r²SCAN+rVV10, optB88-vdW and RPBE. The precursor's carbon has no sink in the model's main runs, so any that stays shuts the face, and limits the growth by assumption. A lack of deposition by the precursor alone, or a window's upper end, is therefore no sign that it's stable. In the other limit, if its carbon can also become graphite with no barrier, which may be too easy, the precursor alone still stops up to 650 °C in rev-vdW-DF2. Other residues, or fragments that don't reach bare C, can still shut the face, so that is no sign of stability either. Near or below the simulated amounts of C* and O*, DFT's layers rebuild the face or react, so their saturation is unsure, and a real face may go on reacting."}, {"member": "Ti(N(CH3)2)2Cl2", "note": "No temperature can be given in RPBE. Any metal from the precursor by itself grows at this compound face's rates, though it would soon cover the face, so such growth may be false. The precursor's carbon has no sink in the model's main runs, so any that stays shuts the face, and limits the growth by assumption. A lack of deposition by the precursor alone, or a window's upper end, is therefore no sign that it's stable. In the other limit, if its carbon can also become graphite with no barrier, which may be too easy, the precursor alone first goes on depositing at 300 °C in rev-vdW-DF2. Only bare C atoms and chains become graphite, so any other fragments can jam the face, and delay that by over 100 K. Near or below the simulated amounts of C*, DFT's layers rebuild the face or react, so their saturation is unsure, and a real face may go on reacting.", "rev-vdW-DF2": 573.0, "optB88-vdW": 573.0}, {"member": "Ti(N(CH3)2)3Cp", "note": "No temperature can be given in rev-vdW-DF2, r²SCAN+rVV10, optB88-vdW and RPBE. The precursor's carbon has no sink in the model's main runs, so any that stays shuts the face, and limits the growth by assumption. A lack of deposition by the precursor alone, or a window's upper end, is therefore no sign that it's stable. In the other limit, if its carbon can also become graphite with no barrier, which may be too easy, the precursor alone still stops up to 650 °C in rev-vdW-DF2. Other residues, or fragments that don't reach bare C, can still shut the face, so that is no sign of stability either. Near or below the simulated amounts of C*, DFT's layers rebuild the face or react, so their saturation is unsure, and a real face may go on reacting."}, {"member": "Ti(N(CH3)2)4", "note": "No temperature can be given in r²SCAN+rVV10 and RPBE. With shared crowding, none. The precursor's carbon has no sink in the model's main runs, so any that stays shuts the face, and limits the growth by assumption. A lack of deposition by the precursor alone, or a window's upper end, is therefore no sign that it's stable. Only bare C atoms and chains become graphite, so any other fragments can jam the face, and delay that by over 100 K. Near or below the simulated amounts of C*, DFT's layers rebuild the face or react, so their saturation is unsure, and a real face may go on reacting."}, {"member": "TiCpCl3", "note": "No temperature can be given in RPBE. The precursor's carbon has no sink in the model's main runs, so any that stays shuts the face, and limits the growth by assumption. A lack of deposition by the precursor alone, or a window's upper end, is therefore no sign that it's stable. In the other limit, if its carbon can also become graphite with no barrier, which may be too easy, the precursor alone first goes on depositing at 350 °C in rev-vdW-DF2. Only bare C atoms and chains become graphite, so any other fragments can jam the face, and delay that by over 100 K. Near or below the simulated amounts of C*, DFT's layers rebuild the face or react, so their saturation is unsure, and a real face may go on reacting."}]}, {"quantity": "the width of the film's window of self-limited growth up to 400 °C, in K (25 for each temperature in it)", "methods_and_checks": ["Our own mean-field simulations of thermal ALD on one face of the film, every 25 °C from 50 to 650 °C, with rate constants from plane-wave DFT: rev-vdW-DF2's structures and vibrations, and each functional's single points. Doses are 10 Pa of the precursor for 2 s and 100 Pa of each co-reactant for 10 s. optB88-vdW is close kin to rev-vdW-DF2, and RPBE has no dispersion, which can give a molecule a false barrier to landing. The model has only the film's own surface and buries free carbon only where a quantity says so, so it can miss the decomposition that ends a real window. It assumes that by-products never return, so that an uphill cycle can run, that a dose of Si or B limits itself, and that just one layer of a compound film can react in a cycle, and mixes freely. It also assumes that H and a co-reactant's own species don't crowd the precursor's, though in DFT's layers they do. Many windows rest on that, so a note gives rev-vdW-DF2's value with shared crowding where it differs. Each cycle has its own list of steps, whose choice can change a carbon-bearing precursor's growth hundreds of times, and decide whether there is any. A full layer can jam, since a step's products need their whole size in it, which can give a false lack of growth. Growth can be very sensitive to those sizes: making one residue 7% smaller cut one cycle's a hundredfold, and giving fragments that differ only in H their own sizes, in place of one, moved some onsets by over 200 K, in several functionals alike. Growth counts as the film's where it's near its composition, the precursor doesn't go on depositing with its residues, and no one foreign solid stays favoured, with over one atom a nm² of its foreign elements on the face, through all the doses (in unlimited growth, the precursor's) of the last cycle, or of most of the last ones where they swing. One usually is after some dose, so a real film may be impure. Growth doesn't count as self-limited where a longer dose of the precursor, or of a co-reactant with Al or Zn, was found to raise the deposit steeply, to several layers. All four functionals put every checked deposition from a halide, a carbonyl or RuO4 too far uphill, by about half of its enthalpy's mean size, so a lack of growth, or etching, may be false even where they agree. This model missed our pass mark against published processes (70% of each outcome right, and temperatures within 50 K, better than guessing their median and 75% in order). So did an earlier version, whose cases guided its changes. It ran at its own doses, on flat faces, and is fitted to no case, but wasn't built blind to any. Growth counted, self-limited or not, at any temperature that the paper tried, unless one foreign solid stayed favoured. The figures are rev-vdW-DF2's. Its new cases are too few for a pass. Of 6 processes that grew the metal, it grew it in 3, but all of those are just old cases with one more dose. In 6 that grew an oxide or a nitride, it grew no metal, but nothing else either. For 7 precursors, its temperatures of decomposition were a mean 219 K from the published ones (42% of the absolute temperature; +162 K with its sign), or 120 K (23%; +40 K) if their carbon can become graphite, against 85 K for guessing their median. Many of the published ones are only upper bounds, and one is disputed. On the old cases, which are no test of the changes, it grew the metal in 19 of the 24 that did (RPBE in 4, and rev-vdW-DF2 in 2 if every adsorbate crowds every other), and wrongly in 3 of the 11 that didn't. It was off by 78 K (16%; +58 K) in 18 lowest reported temperatures of growth, against 47 K for guessing, and by 267 K (50%; +255 K) in 8 of decomposition, or 126 K (24%; +37 K) with graphite, against 86 K. Temperatures outside 50 to 650 °C count as those ends, and without graphite 9 of the 15 precursors didn't decompose below 650 °C. Most of the processes that grew the metal burn the ligands of Ru, Rh or Ir, and none confirms the model's growth from a chloride, or of a silicide or an aluminide. The model also missed our pass mark on published processes for Co, Cu, Ni, Pt, W and four nitrides, with no silicide or aluminide among them. They were listed beforehand, but the model was then changed after runs on closely related cycles, and a few weren't calculated. In rev-vdW-DF2 it grew the metal in 13 of 15 that did (7 if every adsorbate crowds every other, and 4 in RPBE), though two of those were only a Cu precursor's own decomposition. The count stayed at 13 until more of nitrogen's steps were added, which made it 14, but that came after these results had been seen, so the gain is no test. It grew the metal in just 2 of 12 more that had been set aside as poorer tests. It grew a conducting nitride in 2 of 10 that did, and only from 450 °C. Of 28 that gave an oxide, another nitride or nothing, it wrongly grew the conductor in 11 (4 with that crowding), and nothing in 14. With O₂ or O₃ as the only co-reactant, all 12 processes of Co, Cu, Ni and W really gave oxides, but it gave the metal in 7. It was off by a mean 122 K (23% of the absolute temperature; +89 K with its sign) in 11 lowest reported temperatures of growth, most of all on the nitrides, against 79 K for guessing their median. In 11 temperatures of decomposition, many only bounds and none on Cu or Ni, it was off by 264 K (51%; +264 K), or 135 K (26%; +84 K) with graphite, against 66 K. Those figures count as 650 °C the 2 that didn't grow below that, and the 7 that didn't decompose (1 with graphite)."], "members": [{"member": "Ti(C6H6)2", "note": "The precursor's carbon has no sink in the model's main runs, so any that stays shuts the face, and limits the growth by assumption. A lack of deposition by the precursor alone, or a window's upper end, is therefore no sign that it's stable. Only bare C atoms and chains become graphite, so any other fragments can jam the face, and delay that by over 100 K. Near or below the simulated amounts of C*, DFT's layers rebuild the face or react, so their saturation is unsure, and a real face may go on reacting.", "rev-vdW-DF2": 0.0, "r²SCAN+rVV10": 0.0, "optB88-vdW": 0.0, "RPBE": 0.0}, {"member": "Ti(CH3)2Cp2", "note": "The precursor's carbon has no sink in the model's main runs, so any that stays shuts the face, and limits the growth by assumption. A lack of deposition by the precursor alone, or a window's upper end, is therefore no sign that it's stable. In the other limit, if its carbon can also become graphite with no barrier, which may be too easy, the precursor alone first goes on depositing at 400 °C in rev-vdW-DF2. Only bare C atoms and chains become graphite, so any other fragments can jam the face, and delay that by over 100 K. In rev-vdW-DF2 at 150 to 175 °C a dose converts or removes nearly all of the main solid in the one layer within reach, so with a deeper reach it might go on. Near or below the simulated amounts of C*, DFT's layers rebuild the face or react, so their saturation is unsure, and a real face may go on reacting.", "rev-vdW-DF2": 0.0, "r²SCAN+rVV10": 0.0, "optB88-vdW": 0.0, "RPBE": 0.0}, {"member": "Ti(CH3)Cl3", "note": "Any metal from the precursor by itself grows at this compound face's rates, though it would soon cover the face, so such growth may be false. The precursor's carbon has no sink in the model's main runs, so any that stays shuts the face, and limits the growth by assumption. A lack of deposition by the precursor alone, or a window's upper end, is therefore no sign that it's stable. In the other limit, if its carbon can also become graphite with no barrier, which may be too easy, the precursor alone first goes on depositing at 125 °C in rev-vdW-DF2. Only bare C atoms and chains become graphite, so any other fragments can jam the face, and delay that by over 100 K. TiCl3 leaves as fast as its vapour pressure in the model allows at 200 to 250 °C in r²SCAN+rVV10; 225 to 250 °C in optB88-vdW. That rate is an upper bound, and the pressure can be several powers of ten off, so any etching, onset or end of growth there is unsure. In rev-vdW-DF2 at 225 to 300 °C a dose converts or removes nearly all of the main solid in the one layer within reach, so with a deeper reach it might go on. Near or below the simulated amounts of C*, DFT's layers rebuild the face or react, so their saturation is unsure, and a real face may go on reacting.", "rev-vdW-DF2": 0.0, "r²SCAN+rVV10": 0.0, "optB88-vdW": 0.0, "RPBE": 0.0}, {"member": "Ti(CH3CH(CH3)O)4", "note": "The precursor's carbon has no sink in the model's main runs, so any that stays shuts the face, and limits the growth by assumption. A lack of deposition by the precursor alone, or a window's upper end, is therefore no sign that it's stable. In the other limit, if its carbon can also become graphite with no barrier, which may be too easy, the precursor alone still stops up to 650 °C in rev-vdW-DF2. Other residues, or fragments that don't reach bare C, can still shut the face, so that is no sign of stability either. Near or below the simulated amounts of C* and O*, DFT's layers rebuild the face or react, so their saturation is unsure, and a real face may go on reacting.", "rev-vdW-DF2": 0.0, "r²SCAN+rVV10": 0.0, "optB88-vdW": 0.0, "RPBE": 0.0}, {"member": "Ti(N(CH3)2)2Cl2", "note": "Any metal from the precursor by itself grows at this compound face's rates, though it would soon cover the face, so such growth may be false. The precursor's carbon has no sink in the model's main runs, so any that stays shuts the face, and limits the growth by assumption. A lack of deposition by the precursor alone, or a window's upper end, is therefore no sign that it's stable. In the other limit, if its carbon can also become graphite with no barrier, which may be too easy, the precursor alone first goes on depositing at 300 °C in rev-vdW-DF2. Only bare C atoms and chains become graphite, so any other fragments can jam the face, and delay that by over 100 K. Near or below the simulated amounts of C*, DFT's layers rebuild the face or react, so their saturation is unsure, and a real face may go on reacting.", "rev-vdW-DF2": 0.0, "r²SCAN+rVV10": 0.0, "optB88-vdW": 0.0, "RPBE": 0.0}, {"member": "Ti(N(CH3)2)3Cp", "note": "The precursor's carbon has no sink in the model's main runs, so any that stays shuts the face, and limits the growth by assumption. A lack of deposition by the precursor alone, or a window's upper end, is therefore no sign that it's stable. In the other limit, if its carbon can also become graphite with no barrier, which may be too easy, the precursor alone still stops up to 650 °C in rev-vdW-DF2. Other residues, or fragments that don't reach bare C, can still shut the face, so that is no sign of stability either. Near or below the simulated amounts of C*, DFT's layers rebuild the face or react, so their saturation is unsure, and a real face may go on reacting.", "rev-vdW-DF2": 0.0, "r²SCAN+rVV10": 0.0, "optB88-vdW": 0.0, "RPBE": 0.0}, {"member": "Ti(N(CH3)2)4", "note": "The precursor's carbon has no sink in the model's main runs, so any that stays shuts the face, and limits the growth by assumption. A lack of deposition by the precursor alone, or a window's upper end, is therefore no sign that it's stable. Only bare C atoms and chains become graphite, so any other fragments can jam the face, and delay that by over 100 K. Near or below the simulated amounts of C*, DFT's layers rebuild the face or react, so their saturation is unsure, and a real face may go on reacting.", "rev-vdW-DF2": 0.0, "r²SCAN+rVV10": 0.0, "optB88-vdW": 0.0, "RPBE": 0.0}, {"member": "TiBr4", "note": "TiBr3 leaves as fast as its vapour pressure in the model allows at 175 to 200 °C in rev-vdW-DF2; 200 to 225 and 275 °C in r²SCAN+rVV10; 200 to 250 °C in optB88-vdW. That rate is an upper bound, and the pressure can be several powers of ten off, so any etching, onset or end of growth there is unsure. Up to 400 °C the film is etched as TiBr3 in only some functionals (300 °C in r²SCAN+rVV10; 350 to 400 °C in optB88-vdW; 175 to 400 °C in RPBE), so that may be their error. At 175 °C that gas's vapour pressure is about 1e-5 Pa in rev-vdW-DF2, 1e-6 Pa in r²SCAN+rVV10, 1e-6 Pa in optB88-vdW and 1e11 Pa in RPBE. In rev-vdW-DF2 at 250 and 325 to 350 °C a dose converts or removes nearly all of the main solid in the one layer within reach, so with a deeper reach it might go on. Near or below the simulated amounts of C*, DFT's layers rebuild the face or react, so their saturation is unsure, and a real face may go on reacting.", "rev-vdW-DF2": 0.0, "r²SCAN+rVV10": 0.0, "optB88-vdW": 0.0, "RPBE": 0.0}, {"member": "TiCl4", "note": "TiCl3 leaves as fast as its vapour pressure in the model allows at 175 to 225 °C in rev-vdW-DF2; 200 to 275 °C in r²SCAN+rVV10; 225 to 275 °C in optB88-vdW. That rate is an upper bound, and the pressure can be several powers of ten off, so any etching, onset or end of growth there is unsure. Up to 400 °C the film is etched as TiCl3 in only some functionals (300 °C in r²SCAN+rVV10; 325 to 400 °C in optB88-vdW; 150 to 400 °C in RPBE), so that may be their error. At 150 °C that gas's vapour pressure is about 1e-7 Pa in rev-vdW-DF2, 1e-8 Pa in r²SCAN+rVV10, 1e-9 Pa in optB88-vdW and 1e9 Pa in RPBE. In rev-vdW-DF2 at 250 to 350 °C a dose converts or removes nearly all of the main solid in the one layer within reach, so with a deeper reach it might go on. Near or below the simulated amounts of C*, DFT's layers rebuild the face or react, so their saturation is unsure, and a real face may go on reacting.", "rev-vdW-DF2": 0.0, "r²SCAN+rVV10": 0.0, "optB88-vdW": 0.0, "RPBE": 0.0}, {"member": "TiCpCl3", "note": "The precursor's carbon has no sink in the model's main runs, so any that stays shuts the face, and limits the growth by assumption. A lack of deposition by the precursor alone, or a window's upper end, is therefore no sign that it's stable. In the other limit, if its carbon can also become graphite with no barrier, which may be too easy, the precursor alone first goes on depositing at 350 °C in rev-vdW-DF2. Only bare C atoms and chains become graphite, so any other fragments can jam the face, and delay that by over 100 K. Near or below the simulated amounts of C*, DFT's layers rebuild the face or react, so their saturation is unsure, and a real face may go on reacting.", "rev-vdW-DF2": 0.0, "r²SCAN+rVV10": 0.0, "optB88-vdW": 0.0, "RPBE": 0.0}, {"member": "TiF4", "note": "That rate is an upper bound, and the pressure can be several powers of ten off, so any etching, onset or end of growth there is unsure. Up to 400 °C the film is etched as TiF3 in only some functionals (325 to 400 °C in RPBE), so that may be their error. At 325 °C that gas's vapour pressure is about 1e-4 Pa in rev-vdW-DF2, 1e-7 Pa in r²SCAN+rVV10, 1e-6 Pa in optB88-vdW and 1e3 Pa in RPBE. In rev-vdW-DF2 at 350 to 400 °C a dose converts or removes nearly all of the main solid in the one layer within reach, so with a deeper reach it might go on. Near or below the simulated amounts of C*, DFT's layers rebuild the face or react, so their saturation is unsure, and a real face may go on reacting.", "rev-vdW-DF2": 0.0, "r²SCAN+rVV10": 0.0, "optB88-vdW": 0.0, "RPBE": 0.0}, {"member": "TiI4", "note": "TiI3 (which is assumed to be as volatile as TiBr3) leaves as fast as its vapour pressure in the model allows at 175 °C in rev-vdW-DF2; 200 to 275 °C in r²SCAN+rVV10; 200 to 225 °C in optB88-vdW. That rate is an upper bound, and the pressure can be several powers of ten off, so any etching, onset or end of growth there is unsure. In rev-vdW-DF2 at 275 to 400 °C a dose converts or removes nearly all of the main solid in the one layer within reach, so with a deeper reach it might go on. Near or below the simulated amounts of C*, DFT's layers rebuild the face or react, so their saturation is unsure, and a real face may go on reacting.", "rev-vdW-DF2": 0.0, "r²SCAN+rVV10": 0.0, "optB88-vdW": 0.0, "RPBE": 0.0}], "agreement": {"margin": 25.0, "all methods but RPBE": {"on_each_member's_sign": {"agree": 0, "disagree": 0, "too_close_to_tell": 12}, "on_each_pair's_order": {"agree": 0, "disagree": 0, "too_close_to_tell": 66}}, "all methods": {"on_each_member's_sign": {"agree": 0, "disagree": 0, "too_close_to_tell": 12}, "on_each_pair's_order": {"agree": 0, "disagree": 0, "too_close_to_tell": 66}}, "r²SCAN+rVV10 against rev-vdW-DF2": {"on_each_member's_sign": {"agree": 0, "disagree": 0, "too_close_to_tell": 12}, "on_each_pair's_order": {"agree": 0, "disagree": 0, "too_close_to_tell": 66}, "mean_difference": 0.0, "mean_absolute_difference_as_percent_of_the_mean_size": null, "mean_absolute_difference_in_changes_between_members_as_percent_of_their_mean_size": null}, "optB88-vdW against rev-vdW-DF2": {"on_each_member's_sign": {"agree": 0, "disagree": 0, "too_close_to_tell": 12}, "on_each_pair's_order": {"agree": 0, "disagree": 0, "too_close_to_tell": 66}, "mean_difference": 0.0, "mean_absolute_difference_as_percent_of_the_mean_size": null, "mean_absolute_difference_in_changes_between_members_as_percent_of_their_mean_size": null}, "RPBE against rev-vdW-DF2": {"on_each_member's_sign": {"agree": 0, "disagree": 0, "too_close_to_tell": 12}, "on_each_pair's_order": {"agree": 0, "disagree": 0, "too_close_to_tell": 66}, "mean_difference": 0.0, "mean_absolute_difference_as_percent_of_the_mean_size": null, "mean_absolute_difference_in_changes_between_members_as_percent_of_their_mean_size": null}}}]}